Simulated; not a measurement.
{"formula": "Ti4RuS8", "space_group": "C2/m", "property": "magnetic ground state among collinear orders", "method": {"name": "r²SCAN", "program": "dft", "known_error": "On metals with no moment on V to Ni or in an f shell in our tests, it told rightly whether a magnet has a net moment or is an antiferromagnet in 4 of 7, gave moments to 7 of 18 that have no magnetic order, and made weak magnets' moments several times too large. Its competing phases and elements may have used any of our builds. Put on one zero, their energies agreed within 0.13 meV per atom in nine of ten, but about one magnetic run in fifty ended in another state."}, "values": {"magnetic_order": "none", "kind_of_order_is_decided_in_this_method": true, "net_moment_μB_per_formula_unit": 0.0}, "structure": {"cell": {"a": 11.332, "b": 6.842, "c": 8.113, "beta": 133.47}, "sites": [["Ti", "4g", 0, 0.263, 0], ["Ti", "4i", 0.262, 0, 0.5078], ["Ru", "2c", 0, 0, 0.5], ["S", "4i", 0.0316, 0, 0.825], ["S", "4i", 0.4532, 0, 0.1663], ["S", "8j", 0.2054, 0.244, 0.6678]], "relaxed_in": "r²SCAN", "starting_structure": "a guess, made by putting other elements into another crystal's structure, and relaxing or resizing it with learned potentials"}, "ground_state": {"method": "r²SCAN", "program": "dft", "energy_above_hull_meV_per_atom": 0}, "notes_on_the_results": {"notes": ["No lower state came from starting with parallel or opposed spins. The first, coarse run had moments, which died in the relaxation."]}}